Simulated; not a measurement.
{"property": "segregation of a dopant, solute or vacancy to a planar fault", "host": "Mo", "host_structure": "bcc", "fault": "top of the slip by 1/2[1 1 -1] on (1 1 2)", "guest": "Rh on a site of Mo", "series": ["Guests on sites of Mo at the top of the slip by 1/2[1 1 -1] on (1 1 2) in bcc Mo"], "definition": "A segregation energy is that of the cell with the guest at a site, less that with it at the reference, 11.0 Å from the fault's middle. A negative one means that the fault binds the guest. The crystal has slipped by 0.43 of the vector, where its energy is highest, so a negative one lowers the barrier to slip.", "method": "r²SCAN, with plane waves and PAW, in a fixed periodic cell of 102 sites, in which the faults lie 22 Å apart and the guest 8.9 Å from its images. The learned potential PET-MAD, which knows no charge, relaxed 15 starts, with the guest or its neighbours pushed off each site. r²SCAN relaxed every atom, from each ideal site, keeping each start's symmetry, with each atomic plane's centre held sideways. The plane waves faded out smoothly about a cutoff of 450 eV, with Gaussian smearing of 0.2 eV, and energies are taken to zero width. It was relaxed on 4×4×1 k-points, and its energy is on 7×7×2. The DFT code's search for lower electronic states ran on each final structure, on the coarser mesh, and included magnetic ones. PBEsol and RPBE repeated the main sites as single points on r²SCAN's structures, at 360 and 360 eV. The structures were scaled by 0.993 for PBEsol and 1.008 for RPBE, which brings the pure host to that functional's own volume. There is no spin–orbit coupling, and no vibration or temperature. Neighbours are listed out to 3.33 Å, or to 1.22 times the nearest one's distance if that is more.", "known_errors": "These segregation energies haven't been checked against measurements. Wider or longer cells, or denser k-meshes, moved the energies of ten substitutional solutes in nonmagnetic elemental metals by 0.005 eV (5%) on average, and at most by 0.02. Larger cells weren't tried in compounds. A search with three times the starts and no symmetry changed one of 13 cases drawn at random, none of them an interstitial, by over 0.01 eV. That was Ni in TiN, by 0.06, which can leave its site in several directions. A metal's expansion is an estimate, corrected by the finer mesh's stress and a guessed stiffness, and can differ by 0.05 Å from its relaxed structure's.", "segregation_energy_on_the_site_nearest_the_fault's_middle_eV": {"r2SCAN": -0.934, "PBEsol": -0.912, "RPBE": -0.881}, "agreement": "The methods agree on the sign. They span 0.053, or 6% of their mean size.", "sites": [{"height_ang": -0.75, "segregation_energy_eV": {"r2SCAN": -0.934, "PBEsol": -0.912, "RPBE": -0.881}, "r2SCAN": {"without_the_guest": {"neighbours_ang": "2 Mo at 2.701, 3 Mo at 2.724, 2 Mo at 2.729, 1 Mo at 2.857, 3 Mo at 3.147", "bader_charge_e": -0.03}, "neighbours_ang": "1 Mo at 2.638, 2 Mo at 2.692, 2 Mo at 2.713, 1 Mo at 2.720, 1 Mo at 2.858, 1 Mo at 2.869, 2 Mo at 3.053, 1 Mo at 3.078", "move_off_the_site_ang": 0.1, "bader_charge_e": -0.94, "segregation_on_the_coarser_mesh_eV": -0.936}}, {"height_ang": -2.03, "segregation_energy_eV": {"r2SCAN": -0.604, "PBEsol": -0.562, "RPBE": -0.551}, "r2SCAN": {"without_the_guest": {"neighbours_ang": "1 Mo at 2.715, 4 Mo at 2.727, 2 Mo at 2.730, 1 Mo at 2.857, 1 Mo at 3.139, 4 Mo at 3.150", "bader_charge_e": 0.02}, "neighbours_ang": "1 Mo at 2.717, 2 Mo at 2.732, 1 Mo at 2.757, 1 Mo at 2.762, 2 Mo at 2.787, 1 Mo at 2.820, 1 Mo at 3.077, 3 Mo at 3.105, 1 Mo at 3.109", "move_off_the_site_ang": 0.03, "bader_charge_e": -0.94, "segregation_on_the_coarser_mesh_eV": -0.601}}, {"height_ang": -3.32, "segregation_energy_eV": {"r2SCAN": -0.135}, "r2SCAN": {"without_the_guest": {"neighbours_ang": "1 Mo at 2.715, 3 Mo at 2.722, 4 Mo at 2.730, 1 Mo at 3.139, 3 Mo at 3.145, 2 Mo at 3.152", "bader_charge_e": 0.01}, "neighbours_ang": "1 Mo at 2.746, 4 Mo at 2.754, 1 Mo at 2.757, 1 Mo at 2.763, 1 Mo at 2.775, 1 Mo at 3.079, 2 Mo at 3.097, 1 Mo at 3.101, 2 Mo at 3.115", "move_off_the_site_ang": 0.01, "bader_charge_e": -0.94, "segregation_on_the_coarser_mesh_eV": -0.12}}, {"height_ang": -9.74, "segregation_energy_eV": {"r2SCAN": 0.017}, "r2SCAN": {"without_the_guest": {"neighbours_ang": "7 Mo at 2.728, 1 Mo at 2.732, 5 Mo at 3.150, 1 Mo at 3.154", "bader_charge_e": 0.0}, "neighbours_ang": "4 Mo at 2.759, 4 Mo at 2.766, 1 Mo at 3.095, 3 Mo at 3.106, 2 Mo at 3.112", "move_off_the_site_ang": 0.0, "bader_charge_e": -0.96, "segregation_on_the_coarser_mesh_eV": 0.004}}, {"height_ang": -11.03, "role": "the reference", "stands_at_eV": 0.0, "r2SCAN": {"without_the_guest": {"neighbours_ang": "8 Mo at 2.729, 6 Mo at 3.150", "bader_charge_e": 0.0}, "neighbours_ang": "6 Mo at 2.761, 2 Mo at 2.766, 2 Mo at 3.100, 4 Mo at 3.108", "move_off_the_site_ang": 0.0, "bader_charge_e": -0.96}}], "relaxation_volume_at_the_reference_from_the_cell's_pressure_r2SCAN_ang3": -1.6, "clean_fault_r2SCAN": {"energy_mJ_per_m2": 1591, "expansion_along_the_normal_ang": 0.18, "volume_for_each_site_ang3": 15.77}, "perfect_crystal_r2SCAN": {"space_group": "Im-3m (229)", "unstrained_cell_to_which_the_indices_refer": {"a_ang": 3.151, "b_ang": 3.151, "c_ang": 3.151, "alpha": 90.0, "beta": 90.0, "gamma": 90.0}, "bulk_modulus_at_fixed_shape_and_sites_GPa": 272}, "structures_r2SCAN": {"about": "The atoms are those nearest the guest, in Å from it, with z along the fault's normal.", "cell_ang": [[0.0, -8.912, 0.0], [8.186, 4.456, 0.0], [0.646, -2.228, 22.051]], "at_a_height_of_-0.75_ang": ["Rh 0.000 0.000 0.000", "Mo 0.852 -0.001 -2.496", "Mo -0.355 2.175 1.544", "Mo -0.358 -2.177 1.544", "Mo -0.976 2.246 -1.168", "Mo -0.971 -2.245 -1.173", "Mo 2.718 -0.002 0.100", "Mo 0.590 0.000 2.796", "Mo -2.867 -0.006 0.104", "Mo 1.745 2.204 -1.184", "Mo 1.745 -2.208 -1.185", "Mo -1.862 -0.001 -2.451", "Mo -2.152 0.000 2.892", "Mo 2.404 -2.269 1.597", "Mo 2.411 2.266 1.596", "Mo -3.032 -2.222 1.585", "Mo -3.036 2.220 1.580", "Mo 3.573 -0.001 -2.472", "Mo 3.296 -0.002 2.839", "Mo -0.064 2.223 -3.747", "Mo -0.065 -2.226 -3.747", "Mo -0.070 -4.456 0.089", "Mo -3.691 2.225 -1.195", "Mo -3.693 -2.229 -1.195", "Mo -1.231 2.220 4.132", "Mo -1.231 -2.223 4.133", "Mo 1.487 2.225 4.133", "Mo 1.487 -2.227 4.134"], "at_the_reference": ["Rh 0.000 0.000 0.000", "Mo 0.908 2.259 1.300", "Mo -0.908 -2.259 -1.300", "Mo 0.910 -2.260 1.301", "Mo 0.917 0.000 -2.606", "Mo -0.917 0.000 2.606", "Mo -0.910 2.260 -1.301", "Mo 2.766 0.000 -0.001", "Mo -2.766 0.000 0.001", "Mo 1.793 0.001 2.530", "Mo -1.793 -0.001 -2.530", "Mo 1.804 -2.192 -1.264", "Mo -1.804 2.192 1.264", "Mo 1.805 2.192 -1.264", "Mo -1.805 -2.192 1.264", "Mo 3.624 -2.224 1.284", "Mo -3.624 2.224 -1.284", "Mo 3.624 2.225 1.286", "Mo -3.624 -2.225 -1.286", "Mo -3.636 0.000 2.566", "Mo 3.636 0.000 -2.566", "Mo 0.001 -2.227 -3.854", "Mo -0.001 2.227 3.854", "Mo 0.001 2.227 -3.854", "Mo -0.001 -2.227 3.854", "Mo 0.000 -4.456 0.000"]}, "run_times": ["r²SCAN relaxation of the perfect crystal, in the DFT code (1 atoms): 13 s on 8 vCPUs (AMD EPYC).", "r²SCAN single points of the perfect crystal, in the DFT code, in which at least one calculation stopped for want of memory (17 atoms): 650 s on 8 vCPUs (AMD EPYC).", "r²SCAN relaxations and single points along a slip, in the DFT code, 2 runs (17 atoms): 301 to 2,166 s each on 16 vCPUs (AMD EPYC).", "a search of a guest's sites and forms on the learned potential PET-MAD (102 atoms): 40 s on 16 vCPUs (Intel Xeon).", "r²SCAN runs of the wide cell without a guest, in the DFT code, 2 runs (102 atoms): 92 to 820 s each on 16 vCPUs (AMD EPYC).", "r²SCAN relaxation and single point of a guest at one site, in the DFT code, 5 runs (102 atoms): 1,545 to 4,176 s each on 16 vCPUs (AMD EPYC 9755, Intel Xeon).", "PBEsol search for the perfect crystal's volume, in the DFT code (1 atoms): 5 s on 8 vCPUs (AMD EPYC).", "PBEsol single points on r²SCAN's structures, in the DFT code, 3 runs (102 atoms): 772 to 1,021 s each on 16 vCPUs (AMD EPYC 9755, Intel Xeon, Intel Xeon 6975P-C).", "RPBE search for the perfect crystal's volume, in the DFT code (1 atoms): 6 s on 8 vCPUs (AMD EPYC).", "RPBE single points on r²SCAN's structures, in the DFT code, 3 runs (102 atoms): 598 to 1,212 s each on 16 vCPUs (AMD EPYC, AMD EPYC 9755, Intel Xeon)."]}